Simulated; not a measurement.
{"formula": "Co2ZnGa5", "space_group": "P4_2/m", "property": "magnetocrystalline anisotropy and orbital moments", "method": {"name": "r²SCAN with spin–orbit coupling, in the projected form, by second variation, summed by tetrahedra, without the spins' canting", "program": "dft", "known_error": "On 20 ferromagnetic metals in our tests, given their measured structures and orders, it had the measured easy direction for 16 and the anisotropy constant within a factor of two for 10, but another order can reverse its sign. r²SCAN has no unique form for spins that can tilt. On 60 random magnets with small cells, in the DFT code but with smearing, older PAW data and coarser k-meshes, the spin–orbit part in its multicollinear form, which we trust less, differed from the projected form's by a median of 21%, and had the other sign for 6."}, "notes": ["The anisotropy is for 0 K, and includes the dipolar energy. We haven't tested the orbital moments against measurements."], "caution": "The crystal's structure or ground state is in some doubt; see the notes after the results.", "structure": {"cell": {"a": 6.22, "c": 6.288}, "sites": [["Co", "4j", 0.1588, 0.3525, 0], ["Zn", "2a", 0, 0, 0], ["Ga", "2b", 0.5, 0.5, 0], ["Ga", "8k", 0.148, 0.6633, 0.2394]], "relaxed_in": "r²SCAN", "starting_structure": "a guess, made by putting other elements into another crystal's structure, and relaxing or resizing it with learned potentials"}, "values": {"anisotropy_constant_MJ_per_m3": -0.1, "anisotropy_energy_meV_per_magnetic_atom": -0.04, "easy_plane_at_right_angles_to": "c", "direction_is_clear_of_the_k_point_error": true, "spin_magnetisation_T": 0.09, "orbital_moments_μB": {"spins along c": {"Co": 0.017}, "spins along a": {"Co": 0.021}}}, "ground_state": {"method": "r²SCAN", "program": "dft", "energy_above_hull_meV_per_atom": 0, "magnetic_order": "ferromagnetic"}, "notes_on_the_results": {"notes": ["Spin–orbit coupling is added to the collinear state by second variation. In r²SCAN the spin moments within atomic spheres are Co 0.45 μB.", "The spins lie in the plane at right angles to c. Along c they cost 0.0398 meV per magnetic atom more, so K = −0.105 MJ/m³, to within about 0.010 from the k-points and how they are summed.", "In meV per magnetic atom, the energy along a less that along c is made of −0.0318 from spin–orbit coupling in second variation with smearing, −0.0078 from removing the smearing and −0.0002 from the dipolar fields between the atoms (without a sample's shape). Half the change in each element's spin–orbit energy is Co −0.0187, Zn −0.0024, Ga −0.0105. That splits what two elements cause together equally between them, and would add up to the first part if second order were exact.", "Orbital moments are means over a site's atoms, projected on orthogonalised (Löwdin) atomic orbitals, in second variation, and positive where parallel to the atom's spin.", "The anisotropy field 2|K|/M would be 3.06 T, but no field, magnetic hardness or energy product is given as a value where μ₀M is under 0.2 T.", "The dipolar part is summed over the spin density of the run without spin–orbit coupling. It leaves out each atom's field on itself, taking an atom to be all the points that lie nearest to it.", "In its projected form, r²SCAN sees the spin density only along the direction that is being tested, so a tilt of the spins away from that direction has no exchange field. Symmetry lets the spins cant when they lie along some of these directions. The projected form leaves out the energy of that canting, which can exceed the whole anisotropy, and reverse its sign.", "The finest k-mesh has 1,728 points. The directions' energies are summed on it by tetrahedra, which have no smearing but converge more slowly with the k-mesh. The density, the spin and orbital moments and the elements' shares have a Gaussian smearing of 0.1 eV. The PAW data and the cutoff, of 561 eV, are the defaults of the DFT code.", "The remaining notes are on the crystal's structure and ground state.", "DFT often gives a metal weak moments that the real one lacks, so this one's may not be real."]}, "run_times": {"this_property": ["r²SCAN single point (16 atoms, 216 k-points, spin-polarised): 59 s on 8 vCPUs (Intel Xeon).", "NumPy and SciPy, dipolar sum over the spin density: 12 s on 8 vCPUs (Intel Xeon).", "r²SCAN single point with force-theorem magnetic anisotropy, continued from the converged state (16 atoms, 216 k-points, 1,728-point k-mesh for the non-self-consistent bands, spin-polarised): 8.2 min on 8 vCPUs (Intel Xeon).", "Together these used 75 vCPU-minutes."]}}